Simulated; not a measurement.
{"material": "Fm-3m CaSe(100) on F-43m InP(100)", "family": "junctions of semiconductors and insulators", "design": {"substrate": "InP", "film": "CaSe", "fit": 1}, "method": "One abrupt interface between two stoichiometric slabs in vacuum, at 0 K, with the film strained to the substrate. Indices are on the axes of each space group's standard setting. Each crystal was relaxed beforehand in r²SCAN+rVV10 in VASP. The learned potential PET-MAD ranked its faces and endings, and with D3 chose the arrangement, and but for magnetic metals and some other magnets set the film's thinning and inner displacements and each slab's far face, which DFT holds as they are. r²SCAN+rVV10 in our DFT code (PAW, 480 eV, dipole correction) relaxed up to 6 Å on each side of the interface, and the same atoms of each slab alone, for up to three pairs of endings. The values are those of the pair with the highest work of separation less the cost of its two cuts, which is the potential's less what the bare slabs gain in DFT. Band edges are those of the unstrained bulk crystals in HSE06, plus any spin–orbit shift from r²SCAN in VASP, lined up by the atoms' potentials in each slab's middle, and followed to the interface along any field there.", "check_against_measurements": {"summary": "The valence offsets were compared with published measurements on 103 pairs, whatever face was measured, and the conduction offsets on 40, many of them derived from measured gaps. They were 0.91 and 0.93 eV off (root mean square). Half of the valence offsets were within 0.38 eV, but 19 missed by over 1 eV, and the worst by 3.9 eV. Sorted afterwards, those with a face that is said to be made neutral by a partly filled plane, or with a warning of a field, did no better than predicting no change, and those with a gap of over 6 eV were about 1.2 eV off. The work and the dipole are unchecked. About a fifth of the library was added after this comparison: most of its magnets, ordered alloys and semimetals, every crystal of over 24 atoms, and those with Pr, Nd or a noble gas.", "properties": {"valence offset": {"bar": "missed, with a mean error in a change of 0.92 eV, against a bar of 0.35 and 1.76 for predicting no change", "least_change_taken_as_resolved": "0.95 eV"}, "conduction offset": {"bar": "missed, with a mean error in a change of 0.70 eV, against a bar of 0.35 and 1.42 for predicting no change", "least_change_taken_as_resolved": "0.95 eV"}}}, "known_limit": "Our DFT code often warns that a k-mesh, which is shifted off Γ, lacks the crystal's symmetry. For 107 bulk crystals with that warning, the HSE06 gaps were within 0.1 eV of VASP's. Its effect on the slabs is untested.", "warnings": ["Nothing tests how far the two crystals would react in time, or whether this interface could be grown. Other faces, endings or oxygen contents can give very different values."], "caution": "Some of these results are doubtful; see the notes after them.", "substrate": {"formula": "InP", "space_group": "F-43m", "lattice_lengths_A": [5.886, 5.886, 5.886], "face": "(100)", "cells_in_the_ending": 2, "outer_planes_before_relaxing": "In, P₂ at 1.5 Å, In₂ at 2.9 Å", "on_the_relaxed_bare_face": "each element's outermost atom lies at a depth of 0.0 Å for In and 0.3 Å for P", "hse06_gap_eV": 1.38, "r2scan_rvv10_gap_without_spin_orbit_coupling_eV": 1.06, "spin_orbit_coupling_included": true, "bare_ionisation_energy_eV": 5.14, "bare_electron_affinity_eV": 3.76}, "film": {"formula": "CaSe", "space_group": "Fm-3m", "lattice_lengths_A": [5.92, 5.92, 5.92], "face": "(100)", "cells_in_the_ending": 1, "outer_planes_before_relaxing": "CaSe, CaSe at 3.0 Å", "on_the_relaxed_bare_face": "each element's outermost atom lies at a depth of 0.0 Å for Se and 0.1 Å for Ca", "note": "The lattice lengths are the unstrained crystal's, and the bare levels the strained film's.", "hse06_gap_eV": 2.85, "r2scan_rvv10_gap_without_spin_orbit_coupling_eV": 2.46, "spin_orbit_coupling_included": true, "bare_ionisation_energy_eV": 5.01, "bare_electron_affinity_eV": 2.16}, "fit": "2 cells of CaSe(100) on 2 of InP(100), with [010] along [001], in 34.6 Å² and 60 atoms; the film is strained by −0.6% and −0.6% in the plane and +0.4% along its normal", "values": {"valence_offset_eV": -0.9, "conduction_offset_eV": 0.57, "work_of_separation_J_per_m2": 0.87, "shortest_distance_across_A": 2.95, "interface_dipole_eV": -1.03, "alignment": "straddling (type I), with the lower conduction edge in InP and the higher valence edge in InP"}, "standard_errors": {}, "definitions": {"valence_offset_eV": "The film's valence edge less the substrate's.", "conduction_offset_eV": "The film's conduction edge less the substrate's.", "work_of_separation_J_per_m2": "The energy to part the interface into two relaxed slabs, with the film still strained.", "shortest_distance_across_A": "The shortest distance between an atom of the substrate and one of the film.", "interface_dipole_eV": "How far joining raises the film's levels against the substrate's, from where a common vacuum level puts them."}, "search": ["the learned potential PET-MAD, with D3's dispersion, relaxed 32 placings of 2 pairs of endings, and has a work of separation of 0.91 J/m² for this one", "InP(100) is made neutral by a partly filled outer plane, and ends, before relaxing and in 2 cells of its face, in In, P₂ at 1.5 Å, In₂ at 2.9 Å", "CaSe ends, before relaxing and in one cell of its face, in CaSe, CaSe at 3.0 Å"], "other_endings": ["in the same DFT with InP ending in P, In₂ at 1.5 Å, P₂ at 2.9 Å, which ranks 0.79 J/m² behind: valence offset +0.84 eV, conduction offset +2.31 eV, dipole −0.72 eV and work of separation 0.42 J/m², with a bare ionisation energy of 6.57 eV for InP and Ca–P nearest across (its joined cell's furthest atom, of In, moved 0.42 Å; less sure, for states deep in a bare slab's gap)"], "bonding": "shortest distance across 2.95 Å (Ca–P, the film's atom first); contacts within 1.17 times their covalent radii and 0.7 Å of both atoms' shortest: Ca–P 5.8 per nm² at 2.95 Å, Se–In 5.8 per nm² at 3.02–3.03 Å, Ca–In 5.8 per nm² at 3.27–3.28 Å", "structure": {"cell_A": [[4.162, 4.162, 0.0], [-4.162, 4.162, 0.0], [0.0, 0.0, 56.0]], "symbols": "In P P In In P P In In P P In In P P In In P P In In P P In In P P In In P P In Ca Se Ca Se Ca Se Ca Se Ca Se Ca Se Ca Se Ca Se Ca Se Ca Se Ca Se Ca Se Ca Se Ca Se", "substrate_atoms": 32, "positions_from_the_learned_potential_A": [[-0.0, 0.0, 7.16], [0.0, 5.95, 7.37], [0.0, 2.39, 7.37], [-2.08, 6.24, 8.92], [2.08, 6.24, 8.92], [-2.09, 4.16, 10.41], [2.09, 4.16, 10.41], [-0.0, 0.0, 11.87], [0.0, 4.16, 11.87], [-0.0, 6.24, 13.34], [0.0, 2.08, 13.34], [2.08, 2.08, 14.82], [-2.08, 2.08, 14.82], [-2.08, 4.16, 16.29], [2.08, 4.16, 16.29], [-0.0, 0.0, 17.76], [0.0, 4.16, 17.76], [-0.0, 6.24, 19.23], [0.0, 2.08, 19.23], [2.08, 2.08, 20.7], [-2.08, 2.08, 20.7], [-2.08, 4.16, 22.17], [2.08, 4.16, 22.17], [-0.0, 0.0, 23.64], [0.0, 4.16, 23.64], [-0.0, 6.23, 25.11], [-0.0, 2.09, 25.11], [2.08, 2.08, 26.59], [2.08, 6.24, 26.59], [-2.36, 4.16, 28.09], [2.36, 4.16, 28.09], [-0.0, 4.16, 28.68], [2.09, 4.16, 48.72], [0.01, 6.24, 48.84], [0.01, 6.24, 45.86], [2.09, 4.16, 45.82], [2.09, 4.16, 42.88], [0.01, 6.24, 42.88], [0.01, 6.24, 39.91], [2.09, 4.16, 39.91], [2.09, 4.16, 36.93], [0.01, 6.24, 36.93], [0.0, 6.18, 33.97], [2.13, 4.16, 33.98], [2.25, 4.15, 31.05], [0.0, 6.08, 30.98], [-2.07, 4.16, 48.72], [0.01, 2.08, 48.84], [0.01, 2.08, 45.86], [-2.08, 4.16, 45.82], [-2.08, 4.16, 42.88], [0.01, 2.08, 42.88], [0.01, 2.08, 39.91], [-2.08, 4.16, 39.91], [-2.08, 4.16, 36.93], [0.01, 2.08, 36.93], [0.0, 2.13, 33.97], [-2.13, 4.16, 33.98], [-2.25, 4.16, 31.05], [0.0, 2.23, 30.98]], "relaxed_positions_A": [[-0.0, 0.0, 7.16], [0.0, 5.95, 7.37], [0.0, 2.39, 7.37], [-2.08, 6.24, 8.92], [2.08, 6.24, 8.92], [-2.09, 4.16, 10.41], [2.09, 4.16, 10.41], [0.0, 0.0, 11.87], [0.0, 4.16, 11.87], [0.0, 6.24, 13.34], [0.0, 2.08, 13.34], [2.08, 2.08, 14.82], [-2.08, 2.08, 14.82], [-2.08, 4.16, 16.29], [2.08, 4.16, 16.29], [0.0, 0.0, 17.76], [0.0, 4.16, 17.76], [0.0, 6.24, 19.23], [0.0, 2.08, 19.23], [2.08, 2.08, 20.7], [-2.08, 2.08, 20.7], [-2.08, 4.16, 22.17], [2.08, 4.16, 22.17], [0.0, 0.0, 23.64], [0.0, 4.16, 23.64], [-0.0, 6.23, 25.11], [-0.0, 2.09, 25.11], [2.08, 2.08, 26.59], [2.08, 6.24, 26.59], [-2.37, 4.16, 28.1], [2.37, 4.16, 28.1], [0.0, 4.16, 28.67], [2.09, 4.16, 48.73], [0.0, 6.24, 48.85], [0.01, 6.24, 45.87], [2.08, 4.16, 45.83], [2.08, 4.16, 42.88], [0.0, 6.24, 42.88], [0.0, 6.24, 39.91], [2.08, 4.16, 39.91], [2.08, 4.16, 36.94], [0.0, 6.24, 36.94], [0.0, 6.19, 33.97], [2.13, 4.16, 33.99], [2.25, 4.16, 31.05], [0.0, 6.09, 30.99], [-2.08, 4.16, 48.73], [0.0, 2.08, 48.85], [0.01, 2.08, 45.87], [-2.08, 4.16, 45.83], [-2.08, 4.16, 42.88], [0.0, 2.08, 42.88], [0.0, 2.08, 39.91], [-2.08, 4.16, 39.91], [-2.08, 4.16, 36.94], [0.0, 2.08, 36.94], [0.0, 2.13, 33.97], [-2.13, 4.16, 33.99], [-2.25, 4.16, 31.05], [0.0, 2.22, 30.99]], "largest_force_eV_per_A": 0.017}, "notes_on_the_results": {"warnings": ["InP's bare levels, and so the dipole, are those of its partly filled plane, and may be far from a real surface's. So may the line-up, where the crystals hardly bond."]}, "run_times": ["structure search with the learned potential PET-MAD and D3 (60 atoms): 87 s on 16 vCPUs (AMD EPYC).", "r²SCAN+rVV10 potentials and edges of a bulk crystal in our DFT code, 2 runs (2 atoms): 9 to 13 s each on 16 vCPUs (AMD EPYC, Intel Xeon).", "HSE06 band edges of a bulk crystal in our DFT code, 2 runs (2 atoms): 5 to 19 s each on 16 vCPUs (AMD EPYC, Intel Xeon).", "r²SCAN+rVV10 relaxation of a slab in our DFT code, 5 runs (28 to 60 atoms): 21 to 279 s each on 16 vCPUs (AMD EPYC, Intel Xeon).", "r²SCAN+rVV10 single point of a slab in our DFT code, 5 runs (28 to 60 atoms): 15 to 67 s each on 16 vCPUs (AMD EPYC, Intel Xeon)."]}